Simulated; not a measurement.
{"material": "F-43m BeSe(110) on P3₁21 GeO₂(10-10)", "family": "junctions of semiconductors and insulators", "design": {"substrate": "GeO2 P3_121", "film": "BeSe", "fit": 1}, "method": "One abrupt interface between two stoichiometric slabs in vacuum, at 0 K, with the film strained to the substrate. Indices are on the axes of each space group's standard setting. Each crystal was relaxed beforehand in r²SCAN+rVV10 in VASP. The learned potential PET-MAD ranked its faces and endings, and with D3 chose the arrangement, and but for magnetic metals and some other magnets set the film's thinning and inner displacements and each slab's far face, which DFT holds as they are. r²SCAN+rVV10 in our DFT code (PAW, 480 eV, dipole correction) relaxed up to 6 Å on each side of the interface, and the same atoms of each slab alone, for up to three pairs of endings. The values are those of the pair whose joined cell has the lowest energy in that DFT, once their unlike far faces are allowed for. The joined cells have the same atoms, and what one far face costs more than another is taken from single points of the same method, on slabs as wide as one repeat of the ending, which have those far faces, as the potential relaxed them, under the same top. Band edges are those of the unstrained bulk crystals in HSE06, plus any spin–orbit shift, lined up by the atoms' potentials in each slab's middle, and followed to the interface along any field there. The spin–orbit shifts of GeO₂ and BeSe are from r²SCAN in VASP.", "check_against_measurements": {"summary": "The valence offsets were compared with published measurements on 103 pairs, whatever face was measured, and the conduction offsets on 40, many of them derived from measured gaps. They were 0.91 and 0.93 eV off (root mean square). Half of the valence offsets were within 0.38 eV, but 19 missed by over 1 eV, and the worst by 3.9 eV. Sorted afterwards, those with a face that is said to be made neutral by a partly filled plane, or with a warning of a field, did no better than predicting no change, and those with a gap of over 6 eV were about 1.2 eV off. The work and the dipole are unchecked. About a fifth of the library was added after this comparison: most of its magnets, ordered alloys and semimetals, every crystal of over 24 atoms, and those with Pr, Nd or a noble gas.", "properties": {"valence offset": {"bar": "missed, with a mean error in a change of 0.92 eV, against a bar of 0.35 and 1.76 for predicting no change", "least_change_taken_as_resolved": "0.95 eV"}, "conduction offset": {"bar": "missed, with a mean error in a change of 0.70 eV, against a bar of 0.35 and 1.42 for predicting no change", "least_change_taken_as_resolved": "0.95 eV"}}}, "known_limit": "Our DFT code often warns that a k-mesh, which is shifted off Γ, lacks the crystal's symmetry. For 107 bulk crystals with that warning, the HSE06 gaps were within 0.1 eV of VASP's. Its effect on the slabs is untested.", "warnings": ["Nothing tests how far the two crystals would react in time, or whether this interface could be grown. Other faces, endings or oxygen contents can give very different values."], "caution": "Some of these results are doubtful; see the notes after them.", "substrate": {"formula": "GeO2", "space_group": "P3_121", "lattice_lengths_A": [4.927, 4.927, 5.651], "face": "(10-10)", "cells_in_the_ending": 1, "outer_planes_before_relaxing": "O, Ge at 0.4 Å, O at 0.7 Å, O at 1.7 Å", "on_the_relaxed_bare_face": "each element's outermost atom lies at a depth of 0.0 Å for O and 0.9 Å for Ge", "hse06_gap_eV": 5.43, "r2scan_rvv10_gap_without_spin_orbit_coupling_eV": 4.14, "spin_orbit_coupling_included": true, "bare_ionisation_energy_eV": 9.72, "bare_electron_affinity_eV": 4.29}, "film": {"formula": "BeSe", "space_group": "F-43m", "lattice_lengths_A": [5.156, 5.156, 5.156], "face": "(110)", "cells_in_the_ending": 1, "outer_planes_before_relaxing": "BeSe, BeSe at 1.8 Å", "on_the_relaxed_bare_face": "each element's outermost atom lies at a depth of 0.0 Å for Se and 0.5 Å for Be", "note": "The lattice lengths are the unstrained crystal's, and the bare levels the strained film's.", "hse06_gap_eV": 3.34, "r2scan_rvv10_gap_without_spin_orbit_coupling_eV": 3.06, "spin_orbit_coupling_included": true, "bare_ionisation_energy_eV": 6.38, "bare_electron_affinity_eV": 3.05}, "fit": "3 cells of BeSe(110) on 2 of GeO₂(10-10), in 55.7 Å² and 150 atoms; the film is strained by +3.3% and −4.4% in the plane and +1.2% along its normal", "values": {"valence_offset_eV": 3.23, "conduction_offset_eV": 1.13, "work_of_separation_J_per_m2": 1.14, "shortest_distance_across_A": 1.5, "interface_dipole_eV": -0.11, "alignment": "staggered (type II), with the lower conduction edge in GeO₂ and the higher valence edge in BeSe"}, "standard_errors": {}, "definitions": {"valence_offset_eV": "The film's valence edge less the substrate's.", "conduction_offset_eV": "The film's conduction edge less the substrate's.", "work_of_separation_J_per_m2": "The energy to part the interface into two relaxed slabs, with the film still strained.", "shortest_distance_across_A": "The shortest distance between an atom of the substrate and one of the film.", "interface_dipole_eV": "How far joining raises the film's levels against the substrate's, from where a common vacuum level puts them."}, "search": ["the learned potential PET-MAD, with D3's dispersion, relaxed 32 placings of 2 pairs of endings, and has a work of separation of 1.15 J/m² for this one", "GeO₂ ends, before relaxing and in one cell of its face, in O, Ge at 0.4 Å, O at 0.7 Å, O at 1.7 Å", "BeSe ends, before relaxing and in one cell of its face, in BeSe, BeSe at 1.8 Å"], "other_endings": null, "bonding": "shortest distance across 1.50 Å (Be–O, the film's atom first); contacts within 1.17 times their covalent radii and 0.7 Å of both atoms' shortest: Be–O 5.4 per nm² at 1.50–1.71 Å, Se–Ge 3.6 per nm² at 2.33–2.38 Å", "structure": {"cell_A": [[4.927, 0.0, 0.0], [0.0, 11.301, 0.0], [0.0, 0.0, 51.84]], "symbols": "O O Ge Ge O O O Ge O O O Ge Ge O O O Ge O O O Ge Ge O O O Ge O O O Ge Ge O O O Ge O O O Ge Ge O O O Ge O O O Ge Ge O O O Ge O O O Ge Ge O O O Ge O O O Ge Ge O O O Ge O O O Ge Ge O O O Ge O O O Ge Ge O O O Ge O Be Se Be Se Be Se Be Se Be Se Be Se Be Se Be Se Be Se Be Se Be Se Be Se Be Se Be Se Be Se Be Se Be Se Be Se Be Se Be Se Be Se Be Se Be Se Be Se Be Se Be Se Be Se Be Se Be Se Be Se", "substrate_atoms": 90, "positions_from_the_learned_potential_A": [[1.28, 1.76, 6.73], [1.88, 4.44, 7.13], [3.36, 4.08, 7.87], [1.12, 0.38, 7.61], [4.4, 5.41, 7.98], [3.79, 2.59, 8.56], [1.83, 0.46, 9.28], [2.71, 1.86, 9.78], [1.73, 3.27, 10.14], [3.75, 1.38, 11.09], [4.37, 4.26, 11.45], [1.1, 3.77, 11.69], [3.56, 0.0, 12.14], [1.91, 5.16, 12.38], [1.3, 2.37, 12.73], [4.19, 0.49, 13.7], [0.26, 1.88, 14.05], [4.19, 3.28, 14.4], [1.3, 1.4, 15.37], [1.91, 4.26, 15.72], [3.56, 3.77, 15.95], [1.1, 0.0, 16.41], [4.37, 5.16, 16.65], [3.76, 2.37, 17.0], [1.73, 0.49, 17.96], [2.73, 1.88, 18.32], [1.73, 3.28, 18.67], [3.76, 1.4, 19.64], [4.37, 4.26, 19.99], [1.1, 3.77, 20.22], [3.56, 0.0, 20.68], [1.91, 5.16, 20.91], [1.3, 2.37, 21.26], [4.22, 0.45, 22.24], [0.29, 1.84, 22.58], [4.2, 3.22, 22.87], [1.24, 1.41, 24.01], [1.89, 4.29, 23.92], [3.5, 3.78, 24.34], [1.09, 0.07, 25.11], [4.39, 5.09, 25.08], [3.44, 2.41, 25.45], [1.48, 0.75, 26.8], [2.49, 2.32, 26.9], [1.35, 3.56, 27.09], [1.28, 7.41, 6.73], [1.88, 10.09, 7.13], [3.36, 9.73, 7.87], [1.12, 6.03, 7.61], [4.4, 11.06, 7.98], [3.79, 8.24, 8.56], [1.83, 6.11, 9.28], [2.71, 7.51, 9.78], [1.73, 8.92, 10.14], [3.75, 7.03, 11.09], [4.37, 9.92, 11.45], [1.1, 9.42, 11.69], [3.56, 5.65, 12.14], [1.91, 10.81, 12.38], [1.3, 8.02, 12.73], [4.19, 6.14, 13.7], [0.26, 7.53, 14.05], [4.19, 8.93, 14.4], [1.3, 7.05, 15.37], [1.91, 9.91, 15.72], [3.56, 9.42, 15.95], [1.1, 5.65, 16.41], [4.37, 10.81, 16.65], [3.76, 8.02, 17.0], [1.73, 6.14, 17.96], [2.73, 7.53, 18.32], [1.73, 8.93, 18.67], [3.76, 7.05, 19.64], [4.37, 9.91, 19.99], [1.1, 9.42, 20.22], [3.56, 5.65, 20.68], [1.91, 10.81, 20.91], [1.3, 8.02, 21.26], [4.16, 6.17, 22.24], [0.21, 7.59, 22.56], [4.16, 8.99, 23.0], [1.25, 7.11, 23.88], [1.95, 9.96, 24.58], [3.61, 9.41, 24.6], [1.1, 5.61, 24.75], [4.38, 10.85, 25.25], [3.84, 7.96, 25.53], [1.92, 5.88, 26.24], [2.82, 7.27, 26.78], [1.65, 8.41, 27.28], [2.6, 2.48, 44.58], [1.65, 0.59, 45.11], [0.51, 0.59, 43.2], [4.21, 2.48, 43.13], [2.96, 2.48, 41.29], [1.74, 0.59, 41.31], [0.5, 0.59, 39.47], [4.21, 2.48, 39.47], [2.97, 2.48, 37.62], [1.75, 0.59, 37.62], [0.5, 0.59, 35.78], [4.21, 2.48, 35.78], [2.97, 2.48, 33.93], [1.75, 0.59, 33.93], [0.49, 0.57, 32.08], [4.21, 2.48, 32.12], [2.85, 2.44, 30.38], [1.71, 0.57, 30.22], [0.59, 0.39, 28.2], [4.12, 2.31, 28.59], [2.6, 6.24, 44.58], [1.65, 4.36, 45.11], [0.51, 4.36, 43.2], [4.21, 6.24, 43.13], [2.96, 6.24, 41.29], [1.74, 4.36, 41.31], [0.5, 4.36, 39.47], [4.21, 6.25, 39.47], [2.97, 6.24, 37.62], [1.75, 4.36, 37.62], [0.5, 4.36, 35.78], [4.21, 6.25, 35.78], [2.97, 6.24, 33.93], [1.75, 4.36, 33.93], [0.5, 4.37, 32.08], [4.21, 6.24, 32.1], [2.98, 6.27, 30.23], [1.7, 4.37, 30.21], [0.56, 4.15, 28.21], [4.3, 6.3, 28.41], [2.6, 10.01, 44.58], [1.65, 8.13, 45.11], [0.51, 8.13, 43.2], [4.21, 10.01, 43.13], [2.96, 10.01, 41.29], [1.74, 8.13, 41.31], [0.5, 8.13, 39.47], [4.21, 10.01, 39.47], [2.97, 10.01, 37.62], [1.75, 8.13, 37.62], [0.5, 8.13, 35.78], [4.21, 10.01, 35.78], [2.97, 10.01, 33.93], [1.75, 8.13, 33.93], [0.51, 8.13, 32.1], [4.22, 10.02, 32.12], [3.07, 10.02, 30.22], [1.8, 8.15, 30.34], [0.69, 8.38, 28.42], [4.18, 10.02, 28.36]], "relaxed_positions_A": [[1.28, 1.76, 6.73], [1.88, 4.44, 7.13], [3.36, 4.08, 7.87], [1.12, 0.38, 7.61], [4.4, 5.41, 7.98], [3.79, 2.59, 8.56], [1.83, 0.46, 9.28], [2.71, 1.86, 9.78], [1.73, 3.27, 10.14], [3.75, 1.38, 11.09], [4.37, 4.26, 11.45], [1.1, 3.77, 11.69], [3.56, 0.0, 12.14], [1.91, 5.16, 12.38], [1.3, 2.37, 12.73], [4.19, 0.49, 13.7], [0.26, 1.88, 14.05], [4.19, 3.28, 14.4], [1.3, 1.4, 15.37], [1.91, 4.26, 15.72], [3.56, 3.77, 15.95], [1.1, 0.0, 16.41], [4.37, 5.16, 16.65], [3.76, 2.37, 17.0], [1.73, 0.49, 17.96], [2.73, 1.88, 18.32], [1.73, 3.28, 18.67], [3.76, 1.4, 19.64], [4.37, 4.26, 19.99], [1.1, 3.77, 20.22], [3.56, 0.0, 20.68], [1.91, 5.16, 20.91], [1.3, 2.37, 21.26], [4.22, 0.46, 22.23], [0.29, 1.85, 22.59], [4.19, 3.23, 22.85], [1.24, 1.42, 24.0], [1.89, 4.3, 23.91], [3.49, 3.78, 24.33], [1.09, 0.06, 25.1], [4.38, 5.09, 25.06], [3.46, 2.39, 25.41], [1.5, 0.73, 26.77], [2.52, 2.31, 26.88], [1.36, 3.55, 27.01], [1.28, 7.41, 6.73], [1.88, 10.09, 7.13], [3.36, 9.73, 7.87], [1.12, 6.03, 7.61], [4.4, 11.06, 7.98], [3.79, 8.24, 8.56], [1.83, 6.11, 9.28], [2.71, 7.51, 9.78], [1.73, 8.92, 10.14], [3.75, 7.03, 11.09], [4.37, 9.92, 11.45], [1.1, 9.42, 11.69], [3.56, 5.65, 12.14], [1.91, 10.81, 12.38], [1.3, 8.02, 12.73], [4.19, 6.14, 13.7], [0.26, 7.53, 14.05], [4.19, 8.93, 14.4], [1.3, 7.05, 15.37], [1.91, 9.91, 15.72], [3.56, 9.42, 15.95], [1.1, 5.65, 16.41], [4.37, 10.81, 16.65], [3.76, 8.02, 17.0], [1.73, 6.14, 17.96], [2.73, 7.53, 18.32], [1.73, 8.93, 18.67], [3.76, 7.05, 19.64], [4.37, 9.91, 19.99], [1.1, 9.42, 20.22], [3.56, 5.65, 20.68], [1.91, 10.81, 20.91], [1.3, 8.02, 21.26], [4.17, 6.18, 22.23], [0.21, 7.59, 22.57], [4.16, 8.99, 22.97], [1.26, 7.1, 23.86], [1.94, 9.98, 24.5], [3.6, 9.42, 24.58], [1.1, 5.61, 24.76], [4.37, 10.85, 25.23], [3.84, 7.95, 25.48], [1.92, 5.9, 26.24], [2.84, 7.29, 26.78], [1.66, 8.45, 27.22], [2.59, 2.47, 44.56], [1.64, 0.59, 45.09], [0.51, 0.59, 43.18], [4.2, 2.47, 43.11], [2.95, 2.47, 41.26], [1.73, 0.59, 41.29], [0.5, 0.59, 39.45], [4.2, 2.47, 39.45], [2.96, 2.47, 37.6], [1.74, 0.59, 37.6], [0.5, 0.59, 35.76], [4.2, 2.47, 35.76], [2.96, 2.47, 33.91], [1.74, 0.59, 33.91], [0.49, 0.57, 32.07], [4.2, 2.47, 32.09], [2.86, 2.44, 30.36], [1.71, 0.56, 30.2], [0.61, 0.39, 28.19], [4.14, 2.31, 28.56], [2.59, 6.24, 44.56], [1.64, 4.35, 45.09], [0.51, 4.36, 43.18], [4.2, 6.24, 43.11], [2.95, 6.24, 41.26], [1.73, 4.36, 41.29], [0.5, 4.36, 39.45], [4.2, 6.24, 39.45], [2.96, 6.24, 37.6], [1.74, 4.36, 37.6], [0.5, 4.36, 35.76], [4.2, 6.24, 35.76], [2.96, 6.24, 33.91], [1.74, 4.36, 33.91], [0.49, 4.37, 32.06], [4.21, 6.23, 32.06], [2.98, 6.27, 30.21], [1.7, 4.36, 30.17], [0.6, 4.14, 28.16], [4.31, 6.31, 28.38], [2.59, 10.01, 44.56], [1.64, 8.12, 45.09], [0.51, 8.12, 43.18], [4.2, 10.01, 43.11], [2.95, 10.01, 41.26], [1.73, 8.12, 41.29], [0.5, 8.12, 39.45], [4.2, 10.01, 39.45], [2.96, 10.01, 37.6], [1.74, 8.12, 37.6], [0.5, 8.12, 35.76], [4.2, 10.01, 35.76], [2.96, 10.01, 33.91], [1.74, 8.12, 33.91], [0.51, 8.13, 32.08], [4.22, 10.01, 32.1], [3.07, 10.02, 30.2], [1.8, 8.15, 30.3], [0.71, 8.39, 28.38], [4.18, 10.03, 28.32]], "largest_force_eV_per_A": 0.029}, "notes_on_the_results": {"warnings": ["Alone, the slab of GeO₂ has states deep in its gap, as a face that isn't fully reconstructed does. Its bare levels, the dipole and the work may therefore be far from a real surface's, and so may the line-up where the crystals hardly bond.", "Alone, the slab of GeO₂ has rearranged, moving an atom of Ge by 1.6 Å. Its bare levels are that slab's, and the work is measured against it.", "The comparison with measurements ranked the pairs of endings by their works of separation less the learned potential's costs of cutting their faces, and wasn't repeated with this ranking."], "why_null": "Values of other_endings that aren't known to be sound are left out."}, "run_times": ["structure search with the learned potential PET-MAD and D3 (150 atoms): 504 s on 16 vCPUs (AMD EPYC).", "r²SCAN+rVV10 potentials and edges of a bulk crystal in our DFT code, 2 runs (2 to 9 atoms): 4 to 5 s each on 16 vCPUs (AMD EPYC, Intel Xeon).", "HSE06 band edges of a bulk crystal in our DFT code, 2 runs (2 to 9 atoms): 9 s each on 16 vCPUs (AMD EPYC).", "r²SCAN+rVV10 relaxation of a slab in our DFT code, 5 runs (60 to 150 atoms): 34 to 466 s each on 16 vCPUs (AMD EPYC, Intel Xeon).", "r²SCAN+rVV10 single point of a slab in our DFT code, 5 runs (60 to 150 atoms): 32 to 141 s each on 16 vCPUs (AMD EPYC, Intel Xeon).", "r²SCAN+rVV10 single points of two or three slabs that differ in their far faces, for the ranking, in our DFT code (45 to 54 atoms): 182 s on 16 vCPUs (Intel Xeon).", "HSE06 band edges of GeO₂, at listed points and over the zone, in our DFT code (9 atoms): 12 s on 16 vCPUs (Intel Xeon).", "HSE06 band edges of BeSe, at listed points and over the zone, in our DFT code (2 atoms): 7 s on 16 vCPUs (AMD EPYC)."]}